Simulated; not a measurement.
{"formula": "La2VN3", "space_group": "C2/c", "property": "Bader charges", "method": {"name": "r²SCAN, with Bader's analysis of the density", "program": "our DFT code", "known_error": "In our tests on over 100 crystals, our DFT code's and VASP's mean charges of an element differed by 0.01 e in the median, and by about 0.3 e at most, in perchlorates, where our DFT code's match a calculation with all the electrons."}, "notes": ["Sites are numbered by element in the order of the structure's list, and are given only where an element's atoms differ by 0.05 e or more.", "A Bader charge is not an oxidation state: in a salt it's usually smaller, and in an alloy it also counts how the atoms share the space.", "Our own script averages the atoms' charges, and gives any maximum of the density on a bond between two like atoms of a non-metal or metalloid to those atoms.", "Electrons between the atoms, as in an electride, count as an atom's unless the density has a maximum there."], "caution": "The crystal's structure or ground state is in some doubt; see the notes after the results.", "values": {"mean_charges_e": {"La": 1.71, "V": 1.55, "N": -1.66}, "charges_of_unlike_sites_e": {"N1": -1.68, "N2": -1.62, "N3": -1.69, "N4": -1.63}, "mean_basin_volumes_Å3": {"La": 19.6, "V": 9.3, "N": 14.3}}, "structure": {"cell": {"a": 5.434, "b": 11.089, "c": 12.153, "beta": 93.9}, "sites": [["La", "8f", 0.2247, 0.1992, 0.3504], ["La", "8f", 0.2363, 0.1101, 0.9257], ["V", "8f", 0.2116, 0.4997, 0.3266], ["N", "4e", 0, 0.3743, 0.25], ["N", "4e", 0, 0.9979, 0.25], ["N", "8f", 0.1991, 0.3361, 0.8702], ["N", "8f", 0.2422, 0.09, 0.5462]], "relaxed_in": "r²SCAN", "starting_structure": "a guess, made by putting other elements into another crystal's structure, and relaxing or resizing it with learned potentials"}, "ground_state": {"method": "r²SCAN", "program": "our DFT code", "energy_above_hull_meV_per_atom": 0, "magnetic_order": "none"}, "notes_on_the_results": {"notes": ["The remaining notes are on the crystal's structure and ground state.", "Learned potentials relaxed some other structures of this formula and put them higher, and DFT didn't calculate them, so one may still be lower."]}, "run_times": {"this_property": ["Our DFT code, r²SCAN single point with Bader charges (24 atoms, 240 k-points): 34 s on 16 vCPUs (AMD EPYC)."]}}